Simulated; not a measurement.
{"series": "Interstitial He at the 1/2⟨111⟩ edge dislocation in bcc elements", "what_changes": "the host", "about": "These values are gathered from the members' own records, and the series may have further members that aren't given here. A pair of members is compared in the methods that have both. The methods disagree on it if two put it in opposite orders, each by more than any stated margin, and it's otherwise too close to tell if one is within that margin. Signs are counted likewise. A percentage is null where the mean size is within the margin. Agreement between methods doesn't show that they're right.", "quantities": [{"quantity": "the binding energy at the best place found, in eV (positive for attraction)", "methods_and_checks": ["Plane-wave PAW DFT, on periodic arrays of dislocations 1 to 4 nm apart. PBEsol relaxed the structures, or RPBE those of Fe, Co and Ni, and the other methods are single points. This kind of calculation narrowly missed its check against measurements. r²SCAN gave 9 of 13 bindings within a factor of 1.5 (median error 18%), while H in Al, N in Fe, O in Ta and Ag in Al were 36 to 70% too weak. Differences between like cases had 13 of 16 signs right, but a median error of 53%, where 50% was allowed. That covers only the hosts Al, Fe, Ni, Cu, Ag, Ta and W."], "members": [{"member": "Nb", "PBEsol": 0.54, "r²SCAN": 0.5, "RPBE": 0.6}, {"member": "Mo", "PBEsol": 2.18, "r²SCAN": 2.22, "RPBE": 2.23}, {"member": "Ta", "PBEsol": 0.65, "r²SCAN": 0.62, "RPBE": 0.72}, {"member": "W", "PBEsol": 3.02, "r²SCAN": 3.16, "RPBE": 3.14}], "agreement": {"margin": 0.03, "all methods": {"on_each_member's_sign": {"agree": 4, "disagree": 0}, "on_each_pair's_order": {"agree": 6, "disagree": 0}}, "r²SCAN against PBEsol": {"on_each_member's_sign": {"agree": 4, "disagree": 0}, "on_each_pair's_order": {"agree": 6, "disagree": 0}, "mean_difference": 0.0275, "mean_absolute_difference_as_percent_of_the_mean_size": 3.9, "mean_absolute_difference_in_changes_between_members_as_percent_of_their_mean_size": 6.8}, "RPBE against PBEsol": {"on_each_member's_sign": {"agree": 4, "disagree": 0}, "on_each_pair's_order": {"agree": 6, "disagree": 0}, "mean_difference": 0.075, "mean_absolute_difference_as_percent_of_the_mean_size": 4.7, "mean_absolute_difference_in_changes_between_members_as_percent_of_their_mean_size": 2.5}}}]}